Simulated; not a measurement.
{"material": "I4/mcm Zr₂Ni(101) on I-42d CuGaSe₂(101)", "family": "metals on semiconductors and insulators", "design": {"substrate": "CuGaSe2", "film": "Zr2Ni", "fit": 1}, "method": "One abrupt interface between two stoichiometric slabs in vacuum, at 0 K, with the film strained to the substrate. Indices are on the axes of each space group's standard setting. Each crystal was relaxed beforehand in r²SCAN+rVV10 in VASP. The learned potential PET-MAD ranked its faces and endings, and with D3 chose the arrangement, and but for magnetic metals and some other magnets set the film's thinning and inner displacements and each slab's far face, which DFT holds as they are. r²SCAN+rVV10 in our DFT code (PAW, 480 eV, dipole correction) relaxed up to 6 Å on each side of the interface, and the same atoms of each slab alone, for up to three pairs of endings. The values are those of the pair with the highest work of separation less the cost of its two cuts, which is the potential's less what the bare slabs gain in DFT. Band edges are those of the unstrained bulk crystals in HSE06, plus any spin–orbit shift from r²SCAN in VASP, lined up by the atoms' potentials in each slab's middle, and followed to the interface along any field there.", "check_against_measurements": {"summary": "The barriers were compared with published measurements on 249 pairs, whatever face was measured and with a pair's two barriers related by its measured gap, and were 0.45 eV off for electrons and 0.53 for holes (root mean square), with the largest misses on wide gaps. Their differences between two substrates under one metal beat predicting none, though for electrons only narrowly without the gaps of over 5 eV, but those between two metals on one substrate didn't: they were 0.44 eV off against 0.38, though 70% of those measured at 0.2 eV or more had the right sign. The works were compared with those of 62 pairs, mostly from liquid drops on ceramics or glass and then raised by 28% (the median by which the solid metals' calculated surface energies exceed their liquids' measured surface tensions), and were 0.76 J/m² too high on average, most of all on nitrides, SiC and diamond, and their differences were worse than predicting none (1.04 against 0.54 J/m²). The dipole is unchecked. Where two metals' barriers were calculated to differ by 0.65 eV or more, the measured difference was typically a third of that, so a ranking of metals is the calculation's, and may not hold in real contacts. The 25 electron barriers that were calculated at 0.6 eV or less, with 1.5 eV or more for holes, were 0.5 eV too low on average. About a fifth of the library was added after this comparison: most of its magnets, ordered alloys and semimetals, every crystal of over 24 atoms, and those with Pr, Nd or a noble gas. Eleven electron barriers with those metals, seven of them Cr's, were then 0.77 eV off, or 0.43 without Cr on BN, which was 2.2 eV too low. Three more were stopped unfinished.", "properties": {"electron barrier": {"bar": "missed, with an error in a change of substrate of 0.63 eV, against a bar of 0.40 and 1.31 for predicting no change", "least_change_taken_as_resolved": "0.65 eV"}, "hole barrier": {"bar": "missed, with an error in a change of substrate of 0.80 eV, against a bar of 0.40 and 1.71 for predicting no change", "least_change_taken_as_resolved": "0.8 eV"}}, "failed": {"a barrier's change between two metals on one substrate": "an error of 0.44 eV, against a bar of 0.40 and 0.38 for predicting no change", "work of separation": "an error in a change of 1.04 J/m², against a bar of 0.45 and 0.54 for predicting no change"}}, "known_limit": "Against measurements of liquid metals on crystals with a gap, this method's works of separation did worse than predicting no change. They are those of ideal, clean faces, and can be many times the measured ones, above all on diamond, SiC and nitrides. Our DFT code often warns that a k-mesh, which is shifted off Γ, lacks the crystal's symmetry. For 107 bulk crystals with that warning, the HSE06 gaps were within 0.1 eV of VASP's. Its effect on the slabs is untested.", "warnings": ["Nothing tests how far the two crystals would react in time, or whether this interface could be grown. Other faces, endings or oxygen contents can give very different values."], "caution": "Some of these results are doubtful; see the notes after them.", "substrate": {"formula": "CuGaSe2", "space_group": "I-42d", "lattice_lengths_A": [5.594, 5.594, 11.04], "face": "(101)", "cells_in_the_ending": 1, "outer_planes_before_relaxing": "Se, Ga at 0.6 Å, Se at 1.3 Å, Ga at 1.9 Å", "on_the_relaxed_bare_face": "each element's outermost atom lies at a depth of 0.0 Å for Se, 1.2 Å for Ga and 3.0 Å for Cu", "hse06_gap_eV": 1.36, "r2scan_rvv10_gap_without_spin_orbit_coupling_eV": 0.59, "spin_orbit_coupling_included": true, "bare_ionisation_energy_eV": 5.65, "bare_electron_affinity_eV": 4.28}, "film": {"formula": "Zr2Ni", "space_group": "I4/mcm", "lattice_lengths_A": [6.451, 6.451, 5.235], "face": "(101)", "cells_in_the_ending": 1, "outer_planes_before_relaxing": "Zr, Ni at 0.3 Å, Zr at 0.7 Å, Zr at 2.0 Å", "on_the_relaxed_bare_face": "each element's outermost atom lies at a depth of 0.0 Å for Zr and 0.4 Å for Ni", "note": "The lattice lengths are the unstrained crystal's, and the bare levels the strained film's.", "bare_work_function_eV": 3.59}, "fit": "4 cells of Zr₂Ni(101) on 3 of CuGaSe₂(101), with [11-1] along [1-3-1], in 103.9 Å² and 192 atoms; the film is strained by +0.8% and −3.9% in the plane and +1.9% along its normal", "values": {"electron_barrier_eV": 0.31, "hole_barrier_eV": 1.05, "work_of_separation_J_per_m2": 2.5, "shortest_distance_across_A": 2.26, "interface_dipole_eV": -1.0}, "standard_errors": {"work_of_separation_J_per_m2": 0.04, "electron_barrier_eV": 0.04, "hole_barrier_eV": 0.04, "interface_dipole_eV": 0.1, "shortest_distance_across_A": 0.01}, "definitions": {"electron_barrier_eV": "The substrate's conduction edge less the Fermi level.", "hole_barrier_eV": "The Fermi level less the substrate's valence edge.", "work_of_separation_J_per_m2": "The energy to part the interface into two relaxed slabs, with the film still strained.", "shortest_distance_across_A": "The shortest distance between an atom of the substrate and one of the film.", "interface_dipole_eV": "How far joining raises the film's levels against the substrate's, from where a common vacuum level puts them.", "standard_errors": "Rough allowances for tied endings, a field in a slab, charge in r²SCAN's bands or a semimetal's gap on the k-mesh. They aren't statistical, and leave out the method's own error."}, "search": ["the learned potential PET-MAD, with D3's dispersion, relaxed 64 placings of 2 pairs of endings, and has a work of separation of 2.68 J/m² for this one", "CuGaSe₂ ends, before relaxing and in one cell of its face, in Se, Ga at 0.6 Å, Se at 1.3 Å, Ga at 1.9 Å", "Zr₂Ni ends, before relaxing and in one cell of its face, in Zr, Ni at 0.3 Å, Zr at 0.7 Å, Zr at 2.0 Å"], "other_endings": ["in the same DFT with CuGaSe₂ ending in Cu, Se at 0.6 Å, Cu at 1.2 Å, Se at 1.9 Å, which ranks 0.07 J/m² behind: electron barrier 0.22 eV, hole barrier 1.14 eV, dipole −0.81 eV and work of separation 2.43 J/m², with a bare ionisation energy of 5.54 eV for CuGaSe₂ and Ni–Se nearest across (its joined cell's furthest atom, of Cu, moved 2.02 Å; less sure, for charge in r²SCAN's own bands and a rearranged joined cell)", "another pair of endings ties with the first, in this ranking or in the potential's alone, so its values could have come first"], "bonding": "shortest distance across 2.26 Å (Ni–Ga, the film's atom first); contacts within 1.17 times their covalent radii and 0.7 Å of both atoms' shortest: Ni–Ga 2.9 per nm² at 2.26–2.47 Å, Ni–Se 3.9 per nm² at 2.40–2.54 Å, Zr–Se 20.2 per nm² at 2.66–3.12 Å, Zr–Ga 9.6 per nm² at 2.72–3.02 Å", "structure": {"cell_A": [[8.391, 6.188, 0.0], [-8.391, 6.188, 0.0], [0.0, 0.0, 50.4]], "symbols": "Cu Se Cu Se Ga Se Ga Se Cu Se Cu Se Ga Se Ga Se Cu Se Cu Se Ga Se Ga Se Cu Se Cu Se Ga Se Ga Se Cu Se Cu Se Ga Se Ga Se Cu Se Cu Se Ga Se Ga Se Cu Se Cu Se Ga Se Ga Se Cu Se Cu Se Ga Se Ga Se Cu Se Cu Se Ga Se Ga Se Cu Se Cu Se Ga Se Ga Se Cu Se Cu Se Ga Se Ga Se Cu Se Cu Se Ga Se Ga Se Cu Se Cu Se Ga Se Ga Se Cu Se Cu Se Ga Se Ga Se Cu Se Cu Se Ga Se Ga Se Zr Ni Zr Zr Ni Zr Zr Ni Zr Zr Ni Zr Zr Ni Zr Zr Ni Zr Zr Ni Zr Zr Ni Zr Zr Ni Zr Zr Ni Zr Zr Ni Zr Zr Ni Zr Zr Ni Zr Zr Ni Zr Zr Ni Zr Zr Ni Zr Zr Ni Zr Zr Ni Zr Zr Ni Zr Zr Ni Zr Zr Ni Zr Zr Ni Zr Zr Ni Zr Zr Ni Zr", "substrate_atoms": 120, "positions_from_the_learned_potential_A": [[-0.08, 0.38, 7.89], [1.02, 7.86, 7.2], [2.48, 9.14, 8.49], [-6.89, 5.23, 8.79], [0.08, 7.2, 9.29], [-1.38, 9.03, 10.04], [0.0, 10.94, 10.64], [1.4, 6.61, 11.27], [2.79, 8.45, 11.88], [1.42, 10.31, 12.5], [-5.59, 5.99, 13.13], [-1.4, 7.84, 13.73], [-0.0, 9.72, 14.37], [-4.22, 5.39, 15.0], [2.8, 7.25, 15.62], [1.4, 9.13, 16.26], [-5.59, 4.79, 16.87], [-1.38, 6.65, 17.49], [-0.0, 8.52, 18.12], [-4.2, 4.18, 18.72], [-0.0, 12.24, 19.36], [1.38, 7.92, 19.99], [2.8, 9.78, 20.61], [-6.99, 5.47, 21.25], [-0.0, 7.32, 21.86], [-1.38, 9.18, 22.48], [-0.0, 11.05, 23.11], [1.4, 6.71, 23.71], [2.8, 8.58, 24.35], [1.38, 10.45, 24.98], [-5.59, 6.12, 25.6], [-1.34, 8.03, 26.2], [-0.09, 10.02, 26.83], [-4.13, 5.48, 27.4], [2.56, 7.76, 28.15], [0.91, 9.32, 28.9], [-5.41, 4.37, 29.09], [-1.23, 6.73, 29.82], [0.21, 7.95, 31.58], [-3.92, 4.88, 31.78], [2.72, 6.57, 7.89], [-4.58, 7.86, 7.2], [-3.12, 9.14, 8.49], [4.3, 5.23, 8.79], [-5.51, 7.2, 9.29], [1.42, 2.84, 10.04], [2.8, 4.75, 10.64], [-4.2, 6.61, 11.27], [-2.8, 8.45, 11.88], [4.22, 4.13, 12.5], [5.59, 5.99, 13.13], [1.4, 1.65, 13.73], [2.8, 3.53, 14.37], [6.97, 5.39, 15.0], [-2.8, 7.25, 15.62], [-4.2, 9.13, 16.26], [5.59, 4.79, 16.87], [-6.97, 6.65, 17.49], [2.8, 2.33, 18.12], [-1.4, 10.37, 18.72], [2.8, 6.06, 19.36], [-4.22, 7.92, 19.99], [-2.8, 9.78, 20.61], [4.2, 5.47, 21.25], [-5.59, 7.32, 21.86], [1.42, 2.99, 22.48], [2.8, 4.86, 23.11], [-4.2, 6.71, 23.71], [-2.8, 8.58, 24.35], [4.17, 4.26, 24.98], [5.59, 6.12, 25.6], [1.29, 1.69, 26.33], [2.65, 3.61, 26.7], [6.83, 5.55, 27.65], [-2.66, 7.28, 28.0], [-4.25, 8.96, 28.38], [5.11, 4.82, 29.38], [-6.89, 6.62, 30.46], [-4.66, 8.53, 30.68], [6.61, 6.34, 31.69], [-2.88, 6.57, 7.89], [-1.78, 1.67, 7.2], [-0.32, 2.95, 8.49], [-1.29, 5.23, 8.79], [5.68, 7.2, 9.29], [4.22, 9.03, 10.04], [-2.79, 4.75, 10.64], [6.99, 6.61, 11.27], [-0.01, 2.27, 11.88], [-1.38, 4.13, 12.5], [-0.0, 5.99, 13.13], [4.2, 7.84, 13.73], [-2.8, 3.53, 14.37], [1.38, 5.39, 15.0], [-0.0, 1.06, 15.62], [-1.4, 2.94, 16.26], [-0.0, 4.79, 16.87], [4.22, 6.65, 17.49], [-2.8, 2.33, 18.12], [1.4, 4.18, 18.72], [-2.8, 6.06, 19.36], [-1.42, 1.73, 19.99], [-0.0, 3.59, 20.61], [-1.4, 5.47, 21.25], [5.59, 7.32, 21.86], [4.22, 9.18, 22.48], [-2.8, 4.86, 23.11], [6.99, 6.71, 23.71], [-0.0, 2.4, 24.35], [-1.42, 4.26, 24.98], [-0.0, 6.12, 25.6], [4.13, 7.96, 26.3], [-2.85, 3.6, 26.74], [1.58, 5.64, 27.36], [0.06, 1.01, 28.45], [-1.24, 3.05, 28.44], [0.16, 4.92, 29.09], [3.59, 7.66, 30.54], [-2.12, 3.12, 30.63], [1.67, 4.11, 30.82], [2.78, 4.83, 43.2], [0.22, 12.01, 42.85], [1.98, 1.65, 42.59], [0.35, 3.65, 41.24], [2.0, 5.69, 40.91], [-0.46, 0.59, 40.56], [1.99, 1.63, 39.19], [1.61, 4.21, 38.81], [-0.93, 3.21, 38.48], [-0.44, 0.6, 37.11], [1.2, 2.7, 36.74], [0.82, 5.32, 36.4], [-0.92, 3.22, 35.02], [0.82, 1.21, 34.56], [2.45, 3.29, 34.41], [0.71, 5.34, 33.02], [0.42, 11.98, 32.55], [0.08, 2.22, 32.17], [-1.41, 1.73, 43.2], [-3.97, 8.91, 42.85], [6.17, 4.75, 42.59], [4.55, 6.74, 41.24], [-2.19, 2.59, 40.91], [3.73, 3.68, 40.56], [6.18, 4.72, 39.19], [5.8, 7.31, 38.81], [3.27, 6.3, 38.48], [3.74, 3.72, 37.11], [5.39, 5.79, 36.74], [4.98, 8.35, 36.38], [3.26, 6.31, 34.87], [4.99, 4.32, 34.61], [6.68, 6.36, 34.43], [4.92, 8.34, 32.84], [-3.8, 8.92, 32.75], [4.07, 5.3, 31.96], [0.68, 9.47, 43.2], [-1.88, 4.27, 42.85], [-0.12, 6.3, 42.59], [-1.75, 8.29, 41.24], [-0.09, 10.33, 40.91], [-2.56, 5.23, 40.56], [-0.11, 6.27, 39.19], [-0.49, 8.85, 38.81], [-3.03, 7.85, 38.48], [-2.54, 5.24, 37.17], [-0.89, 7.36, 36.76], [-1.27, 9.94, 36.38], [-3.04, 7.88, 35.08], [-1.34, 5.85, 34.71], [0.32, 7.95, 34.31], [-1.4, 9.99, 32.84], [-1.72, 4.23, 32.77], [-2.2, 6.85, 32.31], [-3.51, 6.37, 43.2], [2.32, 7.36, 42.85], [-4.32, 3.2, 42.59], [-5.94, 5.2, 41.24], [-4.29, 7.24, 40.91], [1.63, 8.32, 40.56], [4.08, 9.36, 39.19], [-4.69, 5.76, 38.81], [1.17, 10.94, 38.48], [1.64, 8.36, 37.07], [-5.12, 4.24, 36.77], [-5.52, 6.82, 36.4], [1.19, 10.94, 34.85], [2.9, 8.93, 34.58], [-3.85, 4.78, 34.53], [-5.49, 6.83, 32.96], [2.37, 7.51, 32.58], [2.01, 10.07, 31.54]], "relaxed_positions_A": [[-0.08, 0.38, 7.89], [1.02, 7.86, 7.2], [2.48, 9.14, 8.49], [-6.89, 5.23, 8.79], [0.08, 7.2, 9.29], [-1.38, 9.03, 10.04], [0.0, 10.94, 10.64], [1.4, 6.61, 11.27], [2.79, 8.45, 11.88], [1.42, 10.31, 12.5], [-5.59, 5.99, 13.13], [-1.4, 7.84, 13.73], [0.0, 9.72, 14.37], [-4.22, 5.39, 15.0], [2.8, 7.25, 15.62], [1.4, 9.13, 16.26], [-5.59, 4.79, 16.87], [-1.38, 6.65, 17.49], [0.0, 8.52, 18.12], [-4.2, 4.18, 18.72], [0.0, 12.24, 19.36], [1.38, 7.92, 19.99], [2.8, 9.78, 20.61], [-6.99, 5.47, 21.25], [0.0, 7.32, 21.86], [-1.38, 9.18, 22.48], [0.0, 11.05, 23.11], [1.4, 6.71, 23.71], [2.8, 8.58, 24.35], [1.38, 10.45, 24.98], [-5.59, 6.12, 25.6], [-1.34, 8.03, 26.19], [-0.12, 10.03, 26.82], [-4.16, 5.45, 27.43], [2.56, 7.76, 28.14], [0.9, 9.29, 28.87], [-5.55, 4.5, 29.14], [-1.24, 6.79, 29.79], [0.25, 7.94, 31.57], [-3.88, 4.89, 31.7], [2.72, 6.57, 7.89], [-4.58, 7.86, 7.2], [-3.12, 9.14, 8.49], [4.3, 5.23, 8.79], [-5.51, 7.2, 9.29], [1.42, 2.84, 10.04], [2.8, 4.75, 10.64], [-4.2, 6.61, 11.27], [-2.8, 8.45, 11.88], [4.22, 4.13, 12.5], [5.59, 5.99, 13.13], [1.4, 1.65, 13.73], [2.8, 3.53, 14.37], [6.97, 5.39, 15.0], [-2.8, 7.25, 15.62], [-4.2, 9.13, 16.26], [5.59, 4.79, 16.87], [-6.97, 6.65, 17.49], [2.8, 2.33, 18.12], [-1.4, 10.37, 18.72], [2.8, 6.06, 19.36], [-4.22, 7.92, 19.99], [-2.8, 9.78, 20.61], [4.2, 5.47, 21.25], [-5.59, 7.32, 21.86], [1.42, 2.99, 22.48], [2.8, 4.86, 23.11], [-4.2, 6.71, 23.71], [-2.8, 8.58, 24.35], [4.17, 4.26, 24.98], [5.59, 6.12, 25.6], [1.3, 1.7, 26.32], [2.66, 3.61, 26.72], [6.82, 5.56, 27.64], [-2.68, 7.27, 27.96], [-4.26, 8.94, 28.39], [5.09, 4.8, 29.38], [-6.89, 6.65, 30.47], [-4.67, 8.54, 30.71], [6.64, 6.36, 31.69], [-2.88, 6.57, 7.89], [-1.78, 1.67, 7.2], [-0.32, 2.95, 8.49], [-1.29, 5.23, 8.79], [5.68, 7.2, 9.29], [4.22, 9.03, 10.04], [-2.79, 4.75, 10.64], [6.99, 6.61, 11.27], [-0.01, 2.27, 11.88], [-1.38, 4.13, 12.5], [0.0, 5.99, 13.13], [4.2, 7.84, 13.73], [-2.8, 3.53, 14.37], [1.38, 5.39, 15.0], [0.0, 1.06, 15.62], [-1.4, 2.94, 16.26], [0.0, 4.79, 16.87], [4.22, 6.65, 17.49], [-2.8, 2.33, 18.12], [1.4, 4.18, 18.72], [-2.8, 6.06, 19.36], [-1.42, 1.73, 19.99], [0.0, 3.59, 20.61], [-1.4, 5.47, 21.25], [5.59, 7.32, 21.86], [4.22, 9.18, 22.48], [-2.8, 4.86, 23.11], [6.99, 6.71, 23.71], [0.0, 2.4, 24.35], [-1.42, 4.26, 24.98], [0.0, 6.12, 25.6], [4.14, 7.97, 26.29], [-2.83, 3.6, 26.75], [1.57, 5.64, 27.36], [0.07, 1.0, 28.43], [-1.25, 3.06, 28.48], [0.13, 4.96, 29.14], [3.65, 7.74, 30.52], [-2.23, 3.05, 30.63], [1.67, 4.13, 30.82], [2.79, 4.84, 43.19], [0.22, 12.01, 42.85], [1.98, 1.66, 42.59], [0.35, 3.66, 41.24], [2.01, 5.7, 40.91], [-0.46, 0.59, 40.56], [1.99, 1.63, 39.19], [1.61, 4.22, 38.81], [-0.93, 3.21, 38.48], [-0.44, 0.6, 37.11], [1.18, 2.73, 36.74], [0.84, 5.33, 36.39], [-0.92, 3.2, 35.01], [0.83, 1.23, 34.58], [2.48, 3.3, 34.37], [0.78, 5.36, 33.03], [0.4, 11.96, 32.58], [0.09, 2.22, 32.16], [-1.41, 1.74, 43.19], [-3.97, 8.92, 42.85], [6.18, 4.76, 42.59], [4.55, 6.75, 41.24], [-2.19, 2.6, 40.91], [3.73, 3.69, 40.56], [6.19, 4.73, 39.19], [5.8, 7.32, 38.81], [3.27, 6.31, 38.48], [3.74, 3.72, 37.11], [5.38, 5.81, 36.73], [4.97, 8.38, 36.39], [3.28, 6.31, 34.9], [5.01, 4.34, 34.61], [6.69, 6.35, 34.42], [4.95, 8.33, 32.89], [-3.78, 8.94, 32.75], [4.09, 5.35, 31.97], [0.69, 9.48, 43.19], [-1.87, 4.28, 42.85], [-0.12, 6.3, 42.59], [-1.74, 8.3, 41.24], [-0.09, 10.34, 40.91], [-2.56, 5.23, 40.56], [-0.11, 6.27, 39.19], [-0.49, 8.86, 38.81], [-3.02, 7.85, 38.48], [-2.55, 5.24, 37.16], [-0.9, 7.36, 36.76], [-1.28, 9.96, 36.38], [-3.04, 7.87, 35.09], [-1.32, 5.84, 34.72], [0.31, 7.96, 34.32], [-1.4, 9.97, 32.85], [-1.67, 4.21, 32.74], [-2.17, 6.82, 32.34], [-3.51, 6.38, 43.19], [2.32, 7.37, 42.85], [-4.31, 3.21, 42.59], [-5.94, 5.2, 41.24], [-4.29, 7.24, 40.91], [1.64, 8.33, 40.56], [4.09, 9.37, 39.19], [-4.68, 5.77, 38.81], [1.17, 10.95, 38.48], [1.63, 8.36, 37.08], [-5.13, 4.25, 36.75], [-5.52, 6.87, 36.4], [1.19, 10.93, 34.88], [2.91, 8.97, 34.58], [-3.86, 4.79, 34.47], [-5.49, 6.83, 32.96], [2.39, 7.51, 32.58], [2.04, 10.06, 31.67]], "largest_force_eV_per_A": 0.067}, "notes_on_the_results": {"warnings": ["The joined cell has rearranged, moving an atom of Se in CuGaSe₂ by 2.1 Å, and another search could end elsewhere.", "The crystals have begun to react or mix, and the values include that. These atoms have lost at least half of their shortest bonds to their own crystal, and are bonded to the other: 1 Ga of CuGaSe₂ (from Se to Zr) and 1 Se of CuGaSe₂ (from Ga to Ni)."]}, "run_times": ["structure search with the learned potential PET-MAD and D3 (192 atoms): 396 s on 16 vCPUs (Intel Xeon).", "r²SCAN+rVV10 potentials and edges of a bulk crystal in our DFT code (8 atoms): 7 s on 16 vCPUs (AMD EPYC).", "HSE06 band edges of a bulk crystal in our DFT code (8 atoms): 14 s on 16 vCPUs (AMD EPYC).", "r²SCAN+rVV10 relaxation of a slab in our DFT code, 5 runs (72 to 192 atoms): 73 to 954 s each on 16 vCPUs (AMD EPYC, Intel Xeon).", "r²SCAN+rVV10 single point of a slab in our DFT code, 2 runs (192 atoms): 566 to 594 s each on 60 vCPUs (AMD EPYC).", "r²SCAN+rVV10 single point of a slab in our DFT code, 3 runs (72 to 120 atoms): 168 to 567 s each on 16 vCPUs (Intel Xeon)."]}